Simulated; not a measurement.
{"formula": "Ni5Al3Si2", "space_group": "Cmcm", "property": "Bader charges", "method": {"name": "r²SCAN, with Bader's analysis of the density", "program": "our DFT code", "known_error": "In our tests on over 100 crystals, our DFT code's and VASP's mean charges of an element differed by 0.01 e in the median, and by about 0.3 e at most, in perchlorates, where our DFT code's match a calculation with all the electrons."}, "notes": ["Sites are numbered by element in the order of the structure's list, and are given only where an element's atoms differ by 0.05 e or more.", "A Bader charge is not an oxidation state: in a salt it's usually smaller, and in an alloy it also counts how the atoms share the space.", "Our own script averages the atoms' charges, and gives any maximum of the density on a bond between two like atoms of a non-metal or metalloid to those atoms.", "Electrons between the atoms, as in an electride, count as an atom's unless the density has a maximum there."], "structure": {"cell": {"a": 3.784, "b": 11.869, "c": 10.815}, "sites": [["Ni", "4c", 0, 0.338, 0.25], ["Ni", "8f", 0, 0.1585, 0.1348], ["Ni", "8f", 0, 0.4819, 0.6353], ["Al", "4a", 0, 0, 0], ["Al", "8f", 0, 0.3315, 0.0192], ["Si", "4c", 0, 0.7116, 0.25], ["Si", "4c", 0, 0.9602, 0.25]], "relaxed_in": "r²SCAN", "starting_structure": "a guess, made by putting other elements into a known structure and scaling its cell"}, "values": {"mean_charges_e": {"Ni": -1.26, "Al": 1.92, "Si": 0.27}, "charges_of_unlike_sites_e": {"Ni1": -0.62, "Ni2": -1.58, "Ni3": -1.26, "Al1": 2.01, "Al2": 1.87, "Si1": 0.33, "Si2": 0.22}, "mean_basin_volumes_Å3": {"Ni": 15.3, "Al": 6.2, "Si": 13.1}}, "ground_state": {"method": "r²SCAN", "program": "our DFT code", "energy_above_hull_meV_per_atom": 30, "magnetic_order": "none"}, "run_times": {"this_property": ["Our DFT code, r²SCAN single point with Bader charges (20 atoms, 432 k-points): 45 s on 16 vCPUs (Intel Xeon)."]}}